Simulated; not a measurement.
{"material": "P-1 HfZrO₄(101) [baddeleyite (-101)] on I-42d CaGeN₂(100)", "family": "junctions of semiconductors and insulators", "design": {"substrate": "CaGeN2", "film": "HfZrO4", "fit": 1}, "method": "One abrupt interface between two stoichiometric slabs in vacuum, at 0 K, with the film strained to the substrate. Indices are on the axes of each space group's standard setting. Each crystal was relaxed beforehand in r²SCAN+rVV10 in VASP. The learned potential PET-MAD ranked its faces and endings, and with D3 chose the arrangement, and but for magnetic metals and some other magnets set the film's thinning and inner displacements and each slab's far face, which DFT holds as they are. r²SCAN+rVV10 in our DFT code (PAW, 480 eV, dipole correction) relaxed up to 6 Å on each side of the interface, and the same atoms of each slab alone, for up to three pairs of endings. The values are those of the pair with the highest work of separation less the cost of its two cuts, which is the potential's less what the bare slabs gain in DFT. Band edges are those of the unstrained bulk crystals in HSE06, plus any spin–orbit shift from r²SCAN in VASP, lined up by the atoms' potentials in each slab's middle, and followed to the interface along any field there.", "check_against_measurements": {"summary": "The valence offsets were compared with published measurements on 103 pairs, whatever face was measured, and the conduction offsets on 40, many of them derived from measured gaps. They were 0.91 and 0.93 eV off (root mean square). Half of the valence offsets were within 0.38 eV, but 19 missed by over 1 eV, and the worst by 3.9 eV. Sorted afterwards, those with a face that is said to be made neutral by a partly filled plane, or with a warning of a field, did no better than predicting no change, and those with a gap of over 6 eV were about 1.2 eV off. The work and the dipole are unchecked. About a fifth of the library was added after this comparison: most of its magnets, ordered alloys and semimetals, every crystal of over 24 atoms, and those with Pr, Nd or a noble gas.", "properties": {"valence offset": {"bar": "missed, with a mean error in a change of 0.92 eV, against a bar of 0.35 and 1.76 for predicting no change", "least_change_taken_as_resolved": "0.95 eV"}, "conduction offset": {"bar": "missed, with a mean error in a change of 0.70 eV, against a bar of 0.35 and 1.42 for predicting no change", "least_change_taken_as_resolved": "0.95 eV"}}}, "warnings": ["Under this face, HfZrO₄'s ordered cell has planes with unlike shares of Hf and Zr, where a random alloy's are alike. So its bare levels and the values belong to this ordering and ending, and needn't be the alloy's.", "HfZrO₄ is a small ordered cell, which stands for a crystal whose mixed atoms are usually disordered. Its gap and band edges may differ from a random one's by a few tenths of an eV.", "Nothing tests how far the two crystals would react in time, or whether this interface could be grown. Other faces, endings or oxygen contents can give very different values."], "caution": "Some of these results are doubtful; see the notes after them.", "substrate": {"formula": "CaGeN2", "space_group": "I-42d", "lattice_lengths_A": [5.435, 5.435, 7.067], "face": "(100)", "cells_in_the_ending": 1, "outer_planes_before_relaxing": "N, N at 0.4 Å, Ca₂Ge₂ at 1.8 Å, N at 2.7 Å (the cut goes through a plane of N₂, and leaves it partly filled, with N)", "on_the_relaxed_bare_face": "each element's outermost atom lies at a depth of 0.0 Å for N, 0.1 Å for Ca and 1.4 Å for Ge", "hse06_gap_eV": 4.01, "r2scan_rvv10_gap_without_spin_orbit_coupling_eV": 3.28, "spin_orbit_coupling_included": true, "bare_ionisation_energy_eV": 5.3, "bare_electron_affinity_eV": 1.29}, "film": {"formula": "HfZrO4", "space_group": "P-1", "lattice_lengths_A": [5.118, 5.194, 5.295], "face": "(101)", "cells_in_the_ending": 1, "outer_planes_before_relaxing": "O, HfO at 0.7 Å, HfO at 1.1 Å, O₂ at 1.9 Å (the cut goes through a plane of O₂, and leaves it partly filled, with O)", "on_the_relaxed_bare_face": "each element's outermost atom lies at a depth of 0.0 Å for O, 0.8 Å for Hf and 2.1 Å for Zr", "note": "The lattice lengths are the unstrained crystal's, and the bare levels the strained film's.", "hse06_gap_eV": 5.37, "r2scan_rvv10_gap_without_spin_orbit_coupling_eV": 4.29, "spin_orbit_coupling_included": true, "bare_ionisation_energy_eV": 6.88, "bare_electron_affinity_eV": 1.51}, "fit": "1 cell of HfZrO₄(101) on 1 of CaGeN₂(100), with [010] along [010], in 38.4 Å² and 116 atoms; the film is strained by +4.9% and +4.7% in the plane and −4.8% along its normal", "values": {"valence_offset_eV": -2.24, "conduction_offset_eV": -0.88, "work_of_separation_J_per_m2": 2.76, "shortest_distance_across_A": 1.83, "interface_dipole_eV": -0.66, "alignment": "staggered (type II), with the lower conduction edge in HfZrO₄ and the higher valence edge in CaGeN₂"}, "standard_errors": {"work_of_separation_J_per_m2": 0.1, "valence_offset_eV": 0.07, "conduction_offset_eV": 0.07, "interface_dipole_eV": 0.68}, "definitions": {"valence_offset_eV": "The film's valence edge less the substrate's.", "conduction_offset_eV": "The film's conduction edge less the substrate's.", "work_of_separation_J_per_m2": "The energy to part the interface into two relaxed slabs, with the film still strained.", "shortest_distance_across_A": "The shortest distance between an atom of the substrate and one of the film.", "interface_dipole_eV": "How far joining raises the film's levels against the substrate's, from where a common vacuum level puts them.", "standard_errors": "Rough allowances for tied endings, a field in a slab, charge in r²SCAN's bands or a semimetal's gap on the k-mesh. They aren't statistical, and leave out the method's own error."}, "search": ["the learned potential PET-MAD, with D3's dispersion, relaxed 128 placings of 4 pairs of endings, and has a work of separation of 2.77 J/m² for this one", "CaGeN₂ ends, before relaxing and in one cell of its face, in N, N at 0.4 Å, Ca₂Ge₂ at 1.8 Å, N at 2.7 Å (the cut goes through a plane of N₂, and leaves it partly filled, with N)", "HfZrO₄ ends, before relaxing and in one cell of its face, in O, HfO at 0.7 Å, HfO at 1.1 Å, O₂ at 1.9 Å (the cut goes through a plane of O₂, and leaves it partly filled, with O)", "HfZrO₄'s indices are on its ordered cell's axes, and its (101) is the (-101) face of its parent baddeleyite"], "other_endings": ["in the same DFT with CaGeN₂ ending in N, N at 0.4 Å, Ca₂Ge₂ at 1.4 Å, N at 2.3 Å (the cut goes through a plane of N₂, and leaves it partly filled, with N), which ranks 0.09 J/m² behind: valence offset −2.38 eV, conduction offset −1.02 eV, dipole −2.02 eV and work of separation 2.56 J/m², with a bare ionisation energy of 6.52 eV for CaGeN₂ and O–Ge nearest across (its joined cell's furthest atom, of O, moved 2.48 Å; less sure, for states deep in a bare slab's gap, a rearranged joined cell, a rearranged bare slab and the start of a reaction or of mixing)", "in the same DFT with CaGeN₂ ending in N, N at 0.4 Å, Ca₂Ge₂ at 1.4 Å, N at 2.3 Å (the cut goes through a plane of N₂, and leaves it partly filled, with N) and HfZrO₄ ending in O, ZrO at 0.7 Å, ZrO at 1.1 Å, O₂ at 1.9 Å (the cut goes through a plane of O₂, and leaves it partly filled, with O), which ranks 0.16 J/m² behind: valence offset −2.47 eV, conduction offset −1.11 eV, dipole −2.09 eV and work of separation 2.49 J/m², with a bare ionisation energy of 6.52 eV for CaGeN₂, a bare ionisation energy of 6.89 eV for HfZrO₄ and O–Ge nearest across (its joined cell's furthest atom, of O, moved 2.47 Å; less sure, for states deep in a bare slab's gap, a rearranged joined cell and the start of a reaction or of mixing)", "another pair of endings ties with the first, in this ranking or in the potential's alone, so its values could have come first"], "bonding": "shortest distance across 1.83 Å (O–Ge, the film's atom first); contacts within 1.17 times their covalent radii and 0.7 Å of both atoms' shortest: O–Ge 5.2 per nm² at 1.83–1.87 Å, Hf–N 5.2 per nm² at 1.96–2.00 Å, O–Ca 2.6 per nm² at 2.52 Å", "structure": {"cell_A": [[5.435, 0.0, 0.0], [0.0, 7.067, 0.0], [0.0, 0.0, 51.84]], "symbols": "N N Ca Ca Ge Ge N N N N Ca Ca Ge Ge N N N N Ca Ca Ge Ge N N N N Ca Ca Ge Ge N N N N Ca Ca Ge Ge N N N N Ca Ca Ge Ge N N N N Ca Ca Ge Ge N N O Zr O O Zr O O Hf O O Hf O O Zr O O Zr O O Hf O O Hf O O Zr O O Zr O O Hf O O Hf O O Zr O O Zr O O Hf O O Hf O O Zr O O Zr O O Hf O O Hf O", "substrate_atoms": 56, "positions_from_the_learned_potential_A": [[1.87, 6.69, 6.79], [2.94, 0.12, 7.03], [5.25, 0.2, 8.08], [2.71, 4.98, 8.26], [0.01, 3.68, 8.19], [2.55, 1.91, 8.23], [4.14, 2.55, 9.0], [0.96, 4.19, 9.75], [1.76, 0.92, 9.59], [4.09, 6.13, 9.94], [2.8, 3.4, 11.02], [0.06, 1.82, 10.91], [2.74, 7.06, 10.89], [0.03, 5.29, 10.94], [1.38, 6.21, 11.85], [3.66, 0.94, 12.24], [4.52, 4.46, 12.32], [1.36, 2.65, 12.72], [0.0, 0.0, 13.65], [2.72, 5.3, 13.65], [0.0, 3.53, 13.65], [2.72, 1.77, 13.65], [4.08, 2.65, 14.58], [0.93, 4.42, 15.01], [1.79, 0.88, 15.01], [4.08, 6.18, 15.44], [2.72, 3.53, 16.37], [0.0, 1.77, 16.37], [2.72, 0.0, 16.37], [0.0, 5.3, 16.37], [1.36, 6.18, 17.3], [3.65, 0.88, 17.73], [4.51, 4.42, 17.73], [1.36, 2.65, 18.16], [0.0, 0.0, 19.08], [2.72, 5.3, 19.08], [0.0, 3.53, 19.08], [2.72, 1.77, 19.08], [4.08, 2.65, 20.01], [0.95, 4.37, 20.45], [1.83, 0.77, 20.39], [4.14, 6.16, 20.86], [2.78, 3.68, 21.88], [0.07, 1.74, 21.72], [2.79, 7.05, 21.79], [0.06, 5.31, 21.8], [1.48, 6.12, 22.73], [3.74, 0.98, 23.05], [4.53, 4.59, 23.23], [1.3, 2.62, 23.5], [0.06, 6.83, 24.5], [2.77, 5.25, 24.95], [0.0, 3.53, 24.44], [2.69, 1.74, 24.35], [1.99, 0.57, 25.52], [0.77, 4.47, 25.75], [4.17, 6.88, 45.05], [4.42, 1.68, 44.21], [0.1, 3.65, 44.52], [3.01, 3.31, 44.22], [4.21, 5.12, 44.07], [3.67, 0.93, 42.61], [0.89, 1.44, 43.54], [1.4, 3.56, 42.88], [0.26, 5.62, 42.69], [2.79, 5.33, 42.57], [1.71, 0.18, 42.17], [2.05, 2.33, 41.39], [4.93, 3.41, 41.73], [4.45, 5.38, 40.83], [0.15, 0.38, 40.76], [2.9, 6.92, 40.45], [3.94, 1.99, 40.55], [3.34, 4.02, 39.78], [0.64, 5.24, 39.62], [1.31, 0.2, 38.99], [0.23, 2.28, 38.86], [2.81, 1.76, 38.67], [1.73, 3.83, 38.53], [2.4, 5.87, 37.9], [5.13, 0.02, 37.75], [4.46, 2.03, 37.09], [0.13, 4.11, 36.97], [2.92, 3.6, 36.78], [4.02, 5.68, 36.66], [3.35, 0.63, 36.0], [0.65, 1.85, 35.84], [1.32, 3.88, 35.22], [0.24, 5.96, 35.08], [2.82, 5.43, 34.89], [1.74, 0.44, 34.75], [2.41, 2.48, 34.12], [5.14, 3.69, 33.97], [4.48, 5.71, 33.31], [0.14, 0.72, 33.19], [2.93, 0.21, 33.01], [4.03, 2.29, 32.88], [3.37, 4.31, 32.22], [0.66, 5.52, 32.06], [1.34, 0.51, 31.45], [0.29, 2.6, 31.28], [2.87, 2.05, 31.1], [1.77, 4.14, 30.99], [2.39, 6.19, 30.3], [5.18, 0.39, 30.16], [4.49, 2.38, 29.52], [0.02, 4.43, 29.44], [2.87, 3.88, 29.19], [4.03, 6.02, 29.06], [3.4, 1.01, 28.44], [0.64, 2.33, 28.04], [1.22, 4.43, 27.71], [0.22, 6.32, 27.69], [2.8, 5.72, 27.38], [1.69, 0.63, 27.47], [3.91, 2.81, 25.21]], "relaxed_positions_A": [[1.87, 6.69, 6.79], [2.94, 0.12, 7.03], [5.25, 0.2, 8.08], [2.71, 4.98, 8.26], [0.01, 3.68, 8.19], [2.55, 1.91, 8.23], [4.14, 2.55, 9.0], [0.96, 4.19, 9.75], [1.76, 0.92, 9.59], [4.09, 6.13, 9.94], [2.8, 3.4, 11.02], [0.06, 1.82, 10.91], [2.74, 7.06, 10.89], [0.03, 5.29, 10.94], [1.38, 6.21, 11.85], [3.66, 0.94, 12.24], [4.52, 4.46, 12.32], [1.36, 2.65, 12.72], [0.0, 0.0, 13.65], [2.72, 5.3, 13.65], [0.0, 3.53, 13.65], [2.72, 1.77, 13.65], [4.08, 2.65, 14.58], [0.93, 4.42, 15.01], [1.79, 0.88, 15.01], [4.08, 6.18, 15.44], [2.72, 3.53, 16.37], [0.0, 1.77, 16.37], [2.72, 0.0, 16.37], [0.0, 5.3, 16.37], [1.36, 6.18, 17.3], [3.65, 0.88, 17.73], [4.51, 4.42, 17.73], [1.36, 2.65, 18.16], [0.0, 0.0, 19.08], [2.72, 5.3, 19.08], [0.0, 3.53, 19.08], [2.72, 1.77, 19.08], [4.08, 2.65, 20.01], [0.95, 4.35, 20.47], [1.83, 0.78, 20.4], [4.14, 6.16, 20.86], [2.78, 3.69, 21.87], [0.07, 1.76, 21.7], [2.8, 7.05, 21.8], [0.07, 5.31, 21.8], [1.5, 6.11, 22.74], [3.75, 0.98, 23.06], [4.53, 4.6, 23.24], [1.31, 2.61, 23.51], [0.07, 6.86, 24.47], [2.78, 5.24, 24.92], [0.0, 3.53, 24.44], [2.69, 1.75, 24.36], [2.0, 0.58, 25.53], [0.78, 4.45, 25.77], [4.18, 6.86, 45.06], [4.43, 1.66, 44.22], [0.11, 3.63, 44.53], [3.02, 3.29, 44.23], [4.23, 5.1, 44.08], [3.68, 0.91, 42.62], [0.9, 1.41, 43.54], [1.41, 3.54, 42.88], [0.27, 5.6, 42.7], [2.8, 5.3, 42.58], [1.72, 0.15, 42.18], [2.07, 2.3, 41.4], [4.95, 3.38, 41.74], [4.46, 5.36, 40.83], [0.16, 0.36, 40.77], [2.91, 6.9, 40.46], [3.95, 1.96, 40.55], [3.35, 4.0, 39.78], [0.65, 5.22, 39.63], [1.32, 0.18, 39.0], [0.24, 2.26, 38.86], [2.82, 1.73, 38.68], [1.74, 3.81, 38.54], [2.41, 5.85, 37.91], [5.14, -0.01, 37.76], [4.48, 2.01, 37.1], [0.15, 4.09, 36.97], [2.93, 3.57, 36.79], [4.03, 5.66, 36.67], [3.37, 0.61, 36.01], [0.66, 1.82, 35.85], [1.34, 3.86, 35.22], [0.26, 5.93, 35.09], [2.84, 5.41, 34.9], [1.75, 0.42, 34.76], [2.43, 2.46, 34.13], [5.16, 3.67, 33.98], [4.49, 5.69, 33.32], [0.16, 0.7, 33.2], [2.95, 0.18, 33.02], [4.05, 2.26, 32.89], [3.38, 4.29, 32.23], [0.68, 5.5, 32.07], [1.35, 0.49, 31.45], [0.3, 2.58, 31.3], [2.87, 2.03, 31.12], [1.78, 4.11, 30.98], [2.39, 6.18, 30.31], [5.18, 0.36, 30.18], [4.5, 2.36, 29.52], [0.03, 4.41, 29.46], [2.89, 3.86, 29.2], [4.05, 6.0, 29.07], [3.42, 1.0, 28.44], [0.66, 2.3, 28.07], [1.23, 4.42, 27.71], [0.24, 6.3, 27.72], [2.81, 5.71, 27.4], [1.71, 0.6, 27.47], [3.9, 2.83, 25.22]], "largest_force_eV_per_A": 0.061}, "notes_on_the_results": {"warnings": ["Alone, the slab of CaGeN₂ carries a field, by which its bare levels were moved 0.14 eV.", "Alone, the slab of CaGeN₂ has states deep in its gap, as a face that isn't fully reconstructed does. Its bare levels, the dipole and the work may therefore be far from a real surface's, and so may the line-up where the crystals hardly bond.", "In the slab of HfZrO₄, the elements' potentials have shifted from the bulk's by amounts that differ by 0.36 eV, and their mean places its edges.", "HfZrO₄'s bare levels, and so the dipole, are those of its partly filled plane, and may be far from a real surface's. So may the line-up, where the crystals hardly bond.", "The joined cell has rearranged, moving an atom of N in CaGeN₂ by 2.8 Å and an atom of O in HfZrO₄ by 2.0 Å, and another search could end elsewhere.", "The crystals have begun to react or mix, and the values include that. These atoms have lost at least half of their shortest bonds to their own crystal, and are bonded to the other: 1 O of HfZrO₄ (from Hf to Ge).", "Alone, the slab of CaGeN₂ has rearranged, moving an atom of N by 2.2 Å, much as in the joined cell. Its bare levels are that slab's, and the work is measured against it.", "Alone, the slab of HfZrO₄ has rearranged, moving an atom of O by 1.3 Å. Its bare levels are that slab's, and the work is measured against it."]}, "run_times": ["structure search with the learned potential PET-MAD and D3 (116 atoms): 479 s on 16 vCPUs (Intel Xeon).", "r²SCAN+rVV10 potentials and edges of a bulk crystal in our DFT code, 2 runs (8 to 12 atoms): 5 to 6 s each on 16 vCPUs (AMD EPYC).", "HSE06 band edges of a bulk crystal in our DFT code, 2 runs (8 to 12 atoms): 9 s each on 16 vCPUs (AMD EPYC, Intel Xeon).", "r²SCAN+rVV10 relaxation of a slab in our DFT code, 7 runs (56 to 116 atoms): 47 to 823 s each on 16 vCPUs (Intel Xeon).", "r²SCAN+rVV10 single point of a slab in our DFT code, 7 runs (56 to 116 atoms): 32 to 295 s each on 16 vCPUs (Intel Xeon)."]}